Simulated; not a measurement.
{"subject": "Diffusion of Pd along the Σ5 (210)[001] symmetric tilt boundary of Rh (fcc)", "series": ["Solutes and the host's own atoms diffusing along the Σ5 (210)[001] symmetric tilt boundary of Rh (fcc), in which the moving element changes", "Diffusion of Pd along grain boundaries of Rh (fcc), in which the boundary changes", "Diffusion of Pd along the Σ5 (210)[001] symmetric tilt boundary of metals, in which the host changes"], "method": "Plane-wave PAW r²SCAN in our DFT code, at a cutoff of 450 eV, with no spin–orbit coupling, zero-point energy, tunnelling or entropy. The periodic cell has 150 sites and one defect, 8.5 Å from its images. Its size is fixed, as are the atoms at its second boundary, 13.1 Å away. The perfect crystal's cell has 108 sites, and meshes that are about as dense. A learned potential proposed the defect's forms and the hops between them, some of several atoms at once, within about 4.5 Å of the boundary. An optimiser of ours then relaxed on r²SCAN's forces the forms that might be lowest, and the forms and saddles of the lowest routes, aiming at 0.03 eV/Å, on 5 k-points and with a Gaussian smearing of 0.25 eV. Those runs had no spin. It passed by those of the host's hops that the potential, corrected by the case's DFT results, put about 0.3 eV or more under their route's top. Hops in which atoms pass from site to site in a ring round the cell were left out. Each relaxed hop was traced from end to end, in steps that move no atom by more than about 1 Å, so a short one may have no points but its ends and its top. No frequencies were calculated. Each energy is a single point on 25 k-points, with a search for lower electronic states, extrapolated from a smearing of 0.15 eV. There the program solves a few k-points and interpolates to the rest, and the search's trials take a coarser mesh. The other methods are such single points on r²SCAN's deciding structures, on 25 k-points, scaled to their own volume of Rh: PBEsol (360 eV, lengths × 0.9943) and RPBE (360 eV, lengths × 1.0142). Lengths, charges and moments are r²SCAN's. A route is a chain of hops that carries Pd on without end, at least partly along the named direction, and its migration barrier is its highest point over that defect's lowest form. A guest and its vacancy or extra atom travel together, within about half the cell's width, so routes on which they part are left out. Each activation energy counts from the lowest state in its own cell, so where the boundary binds the mover it can have a higher one than the crystal and still carry more. An activation energy adds the cost of forming that defect from the lowest state of Pd in the same cell, with the host's atoms taken from or given to the perfect crystal.", "known_errors": "In random cases without a gap, a second search, twice as hard and on another potential, changed the easiest direction's value by 0.03 eV on average (2% of the mean value), and by over 0.1 eV in 4 of 32, and the other direction's by 0.02 eV on average (1% of the mean value), and by over 0.1 eV in 3 of 32. In tests, mostly of metals' grain boundaries, a new search in a cell of about twice the area changed the easiest direction's value by 0.15 eV on average (8% of the mean value), and by over 0.1 eV in 7 of 12, and the other direction's by 0.13 eV on average (6% of the mean value), and by over 0.1 eV in 3 of 11. One ordered boundary or interface at 0 K isn't a real one, which is more disordered and has many routes.", "lab_check": "This sort missed its lab check, of activation energies in metals. Differences between guests in one metal were off by 0.41 eV, or 148% of their measured size. Differences between metals' self-diffusion were off by 0.50 eV, or 54% of their measured size. Most guests' measurements are of the triple product, which includes segregation, and were compared with the route's top over the guest in the perfect crystal. The median of three of our higher-energy boundaries stood for a polycrystal. Each was taken in its easiest direction, though a real polycrystal needs the harder ones too.", "clean_boundary": {"method": "r²SCAN", "crystal": "fcc", "sigma": 5, "disorientation_deg": 36.87, "energy_J_m2": 1.457, "excess_volume_A": 0.38, "work_of_separation_J_m2": 4.15, "roomiest_hole_radius_A": 2.2, "roomiest_hole_radius_in_the_bulk_A": 1.9, "repeat_in_coincidence_cells": 1, "found_by": "A search of 1,798 trials on interatomic potentials, ranked by the learned PET-MAD, varied the grains' slide, the boundary's number of atoms and its repeat, at the crystal's composition. r²SCAN relaxed the lowest candidates, and this is the lowest of those that ended soundly, or the simplest that ties with it."}, "in_the_perfect_crystal": [{"defect": "Pd on a site", "searched": {"PET-MAD": {"starts": 5, "forms": 1}, "r²SCAN": {"forms": 1}}, "forms": [{"form": "A", "Pd": {"neighbours_A": {"Rh": [2.71, 2.71, 2.71, 2.71, 2.71, 2.71, 2.71, 2.71, 2.71, 2.71, 2.71, 2.71]}, "next_atom_beyond_those_A": 3.79, "Voronoi_volume_A3": 14.0, "from_the_nearest_Rh_site_A": 0.0, "Bader_charge_e": -0.09}, "over_the_lowest_form_eV": {"r²SCAN": 0.0}}], "lowest_form_over_the_lowest_state_of_Pd_here_eV": {"r²SCAN": 0.0, "PBEsol": 0.0, "RPBE": 0.0}}, {"defect": "Pd in place of Rh, with one Rh vacancy", "searched": {"PET-MAD": {"starts": 20, "forms": 5, "paths": 15}, "r²SCAN": {"forms": 4, "paths": 2, "further_tops_looked_at": 4}}, "forms": [{"form": "A", "Pd": {"neighbours_A": {"Rh": [2.66, 2.66, 2.66, 2.66, 2.7, 2.7, 2.73, 2.73, 2.73, 2.73, 2.78]}, "next_atom_beyond_those_A": 3.71, "Voronoi_volume_A3": 15.1, "from_the_nearest_Rh_site_A": 0.08, "Bader_charge_e": -0.08}, "emptiest_Rh_site_before_it_was_emptied": {"neighbours_A": {"Rh": [2.69, 2.69, 2.69, 2.69, 2.69, 2.69, 2.69, 2.69, 2.69, 2.69, 2.69, 2.69]}, "next_atom_beyond_those_A": 3.8, "Voronoi_volume_A3": 13.7}, "nearest_atom_to_that_site_now_A": 2.61, "Pd_to_that_A": 2.61, "over_the_lowest_form_eV": {"r²SCAN": 0.0}}, {"form": "B", "Pd": {"neighbours_A": {"Rh": [2.7, 2.7, 2.7, 2.7, 2.7, 2.71, 2.71, 2.71, 2.72, 2.72, 2.72, 2.72]}, "next_atom_beyond_those_A": 3.79, "Voronoi_volume_A3": 14.1, "from_the_nearest_Rh_site_A": 0.01, "Bader_charge_e": -0.09}, "emptiest_Rh_site_before_it_was_emptied": {"neighbours_A": {"Rh": [2.69, 2.69, 2.69, 2.69, 2.69, 2.69, 2.69, 2.69, 2.69, 2.69, 2.69, 2.69]}, "next_atom_beyond_those_A": 3.8, "Voronoi_volume_A3": 13.7}, "nearest_atom_to_that_site_now_A": 2.63, "Pd_to_that_A": 4.65, "over_the_lowest_form_eV": {"r²SCAN": 0.06}}, {"form": "C", "Pd": {"neighbours_A": {"Rh": [2.7, 2.7, 2.71, 2.71, 2.71, 2.71, 2.71, 2.71, 2.71, 2.71, 2.72, 2.72]}, "next_atom_beyond_those_A": 3.79, "Voronoi_volume_A3": 14.1, "from_the_nearest_Rh_site_A": 0.0, "Bader_charge_e": -0.09}, "emptiest_Rh_site_before_it_was_emptied": {"neighbours_A": {"Rh": [2.69, 2.69, 2.69, 2.69, 2.69, 2.69, 2.69, 2.69, 2.69, 2.69, 2.69, 2.69]}, "next_atom_beyond_those_A": 3.8, "Voronoi_volume_A3": 13.7}, "nearest_atom_to_that_site_now_A": 2.64, "Pd_to_that_A": 6.01, "over_the_lowest_form_eV": {"r²SCAN": 0.1}}], "lowest_form_over_the_lowest_state_of_Pd_here_eV": {"r²SCAN": 1.71, "PBEsol": 1.94, "RPBE": 1.59}, "main_hops": [{"hop": 1, "between_forms": ["A", "A"], "atoms_that_move_A": [["Pd", 2.53]], "Pd_at_the_top": {"neighbours_A": {"Rh": [2.49, 2.49, 2.49, 2.49, 2.92, 2.93, 2.93, 2.93]}, "next_atom_beyond_those_A": 3.52, "Voronoi_volume_A3": 17.5, "Bader_charge_e": -0.01}, "top_over_its_two_ends_eV": {"r²SCAN": [1.47, 1.47]}, "top_over_the_lowest_form_eV": {"r²SCAN": 1.47}}, {"hop": 2, "between_forms": ["A", "B"], "atoms_that_move_A": [["Rh", 2.59]], "Rh_at_the_top": {"neighbours_A": {"Rh": [2.46, 2.46, 2.46, 2.47, 2.89, 2.9, 2.91, 2.92]}, "next_atom_beyond_those_A": 3.49, "Voronoi_volume_A3": 17.2, "Bader_charge_e": 0.08}, "top_over_its_two_ends_eV": {"r²SCAN": [1.86, 1.8]}, "top_over_the_lowest_form_eV": {"r²SCAN": 1.86}}], "lowest_route_in_any_direction": {"hops_in_a_repeat": 7, "repeat_A": 2.69, "highest_hop": 2, "migration_barrier_eV": {"r²SCAN": 1.86, "PBEsol": 2.0, "RPBE": 1.72}}}, {"defect": "Pd as an interstitial, or on a site beside an interstitial Rh atom", "not_calculated": "The learned potential put this defect's forms, and any routes that it found, over 1 eV above another's."}], "at_the_boundary": [{"defect": "Pd on a site", "searched": {"PET-MAD": {"starts": 27, "forms": 11}, "r²SCAN": {"forms": 2}}, "forms": [{"form": "A", "Pd": {"height_A": 0.04, "neighbours_A": {"Rh": [2.79, 2.79, 2.8, 2.8, 2.8, 2.8, 2.82, 2.83, 2.83, 2.86, 2.87, 2.89]}, "next_atom_beyond_those_A": 3.8, "Voronoi_volume_A3": 16.5, "from_the_nearest_Rh_site_A": 0.01, "Bader_charge_e": -0.1}, "over_the_lowest_form_eV": {"r²SCAN": 0.0}}], "lowest_form_over_the_lowest_state_of_Pd_here_eV": {"r²SCAN": 0.0, "PBEsol": 0.0, "RPBE": 0.0}}, {"defect": "Pd in place of Rh, with one Rh vacancy", "searched": {"PET-MAD": {"starts": 252, "forms": 229, "paths": 611}, "r²SCAN": {"forms": 27, "paths": 16, "further_tops_looked_at": 14}}, "forms": [{"form": "A", "Pd": {"height_A": 0.04, "neighbours_A": {"Rh": [2.77, 2.77, 2.79, 2.79, 2.79, 2.8, 2.8, 2.82, 2.84, 2.85, 2.88, 2.88]}, "next_atom_beyond_those_A": 3.78, "Voronoi_volume_A3": 16.3, "from_the_nearest_Rh_site_A": 0.03, "Bader_charge_e": -0.1}, "emptiest_Rh_site_before_it_was_emptied": {"height_A": 1.15, "neighbours_A": {"Rh": [2.37, 2.58, 2.58, 2.6, 2.6, 2.65, 2.65, 2.78, 2.78, 2.85]}, "next_atom_beyond_those_A": 3.63, "Voronoi_volume_A3": 14.3}, "nearest_atom_to_that_site_now_A": 2.09, "Pd_to_that_A": 4.77, "over_the_lowest_form_eV": {"r²SCAN": 0.0}}, {"form": "B", "Pd": {"height_A": 0.75, "neighbours_A": {"Rh": [2.73, 2.74, 2.74, 2.74, 2.76, 2.76, 2.82, 2.83, 2.94]}, "next_atom_beyond_those_A": 3.51, "Voronoi_volume_A3": 18.5, "from_the_nearest_Rh_site_A": 0.47, "Bader_charge_e": -0.04}, "emptiest_Rh_site_before_it_was_emptied": {"height_A": 1.15, "neighbours_A": {"Rh": [2.37, 2.58, 2.58, 2.6, 2.6, 2.65, 2.65, 2.78, 2.78, 2.85]}, "next_atom_beyond_those_A": 3.63, "Voronoi_volume_A3": 14.3}, "nearest_atom_to_that_site_now_A": 1.9, "Pd_to_that_A": 1.9, "over_the_lowest_form_eV": {"r²SCAN": 0.01}}, {"form": "C", "Pd": {"height_A": 0.07, "neighbours_A": {"Rh": [2.74, 2.75, 2.77, 2.78, 2.8, 2.8, 2.82, 2.82, 2.83, 2.84, 2.85]}, "next_atom_beyond_those_A": 3.8, "Voronoi_volume_A3": 16.8, "from_the_nearest_Rh_site_A": 0.05, "Bader_charge_e": -0.12}, "emptiest_Rh_site_before_it_was_emptied": {"height_A": 1.22, "neighbours_A": {"Rh": [2.37, 2.59, 2.59, 2.6, 2.61, 2.64, 2.64, 2.79, 2.83, 2.83]}, "next_atom_beyond_those_A": 3.64, "Voronoi_volume_A3": 14.4}, "nearest_atom_to_that_site_now_A": 2.12, "Pd_to_that_A": 2.79, "over_the_lowest_form_eV": {"r²SCAN": 0.04}}, {"form": "D", "Pd": {"height_A": 1.61, "neighbours_A": {"Rh": [2.66, 2.67, 2.69, 2.73, 2.74, 2.76, 2.8, 2.87, 2.88, 2.89]}, "next_atom_beyond_those_A": 3.41, "Voronoi_volume_A3": 17.0, "from_the_nearest_Rh_site_A": 0.22, "Bader_charge_e": -0.06}, "emptiest_Rh_site_before_it_was_emptied": {"height_A": 1.15, "neighbours_A": {"Rh": [2.37, 2.58, 2.58, 2.6, 2.6, 2.65, 2.65, 2.78, 2.78, 2.85]}, "next_atom_beyond_those_A": 3.63, "Voronoi_volume_A3": 14.3}, "nearest_atom_to_that_site_now_A": 2.09, "Pd_to_that_A": 2.49, "over_the_lowest_form_eV": {"r²SCAN": 0.08}}, {"form": "E", "Pd": {"height_A": 1.74, "neighbours_A": {"Rh": [2.68, 2.69, 2.7, 2.7, 2.74, 2.74, 2.8, 2.82, 2.82, 2.84]}, "next_atom_beyond_those_A": 3.46, "Voronoi_volume_A3": 16.7, "from_the_nearest_Rh_site_A": 0.14, "Bader_charge_e": -0.08}, "emptiest_Rh_site_before_it_was_emptied": {"height_A": 1.22, "neighbours_A": {"Rh": [2.37, 2.59, 2.59, 2.6, 2.61, 2.64, 2.64, 2.79, 2.83, 2.83]}, "next_atom_beyond_those_A": 3.64, "Voronoi_volume_A3": 14.4}, "nearest_atom_to_that_site_now_A": 2.09, "Pd_to_that_A": 2.53, "over_the_lowest_form_eV": {"r²SCAN": 0.1}}, {"form": "F", "Pd": {"height_A": 1.14, "neighbours_A": {"Rh": [2.4, 2.59, 2.61, 2.62, 2.65, 2.67, 2.68, 2.81, 2.82, 2.83]}, "next_atom_beyond_those_A": 3.62, "Voronoi_volume_A3": 14.7, "from_the_nearest_Rh_site_A": 0.06, "Bader_charge_e": -0.11}, "emptiest_Rh_site_before_it_was_emptied": {"height_A": 1.15, "neighbours_A": {"Rh": [2.37, 2.58, 2.58, 2.6, 2.6, 2.65, 2.65, 2.78, 2.78, 2.85]}, "next_atom_beyond_those_A": 3.63, "Voronoi_volume_A3": 14.3}, "nearest_atom_to_that_site_now_A": 2.09, "Pd_to_that_A": 4.6, "over_the_lowest_form_eV": {"r²SCAN": 0.38}}, {"form": "G", "Pd": {"height_A": 1.21, "neighbours_A": {"Rh": [2.4, 2.6, 2.62, 2.62, 2.65, 2.66, 2.67, 2.77, 2.86, 2.89]}, "next_atom_beyond_those_A": 3.64, "Voronoi_volume_A3": 14.8, "from_the_nearest_Rh_site_A": 0.07, "Bader_charge_e": -0.1}, "emptiest_Rh_site_before_it_was_emptied": {"height_A": 1.15, "neighbours_A": {"Rh": [2.37, 2.58, 2.58, 2.6, 2.6, 2.65, 2.65, 2.78, 2.78, 2.85]}, "next_atom_beyond_those_A": 3.63, "Voronoi_volume_A3": 14.3}, "nearest_atom_to_that_site_now_A": 2.1, "Pd_to_that_A": 4.48, "over_the_lowest_form_eV": {"r²SCAN": 0.41}}, {"form": "H", "Pd": {"height_A": 1.28, "neighbours_A": {"Rh": [2.42, 2.55, 2.55, 2.62, 2.75, 2.75, 2.77, 2.77, 3.06]}, "next_atom_beyond_those_A": 3.48, "Voronoi_volume_A3": 16.6, "from_the_nearest_Rh_site_A": 0.23, "Bader_charge_e": -0.11}, "emptiest_Rh_site_before_it_was_emptied": {"height_A": 1.87, "neighbours_A": {"Rh": [2.61, 2.64, 2.64, 2.7, 2.71, 2.71, 2.73, 2.74, 2.74, 2.76, 2.76]}, "next_atom_beyond_those_A": 3.66, "Voronoi_volume_A3": 15.0}, "nearest_atom_to_that_site_now_A": 2.38, "Pd_to_that_A": 2.38, "over_the_lowest_form_eV": {"r²SCAN": 0.81}}, {"form": "I", "Pd": {"height_A": 1.19, "neighbours_A": {"Rh": [2.41, 2.62, 2.64, 2.64, 2.65, 2.67, 2.68, 2.77, 2.87, 2.88]}, "next_atom_beyond_those_A": 3.68, "Voronoi_volume_A3": 15.0, "from_the_nearest_Rh_site_A": 0.09, "Bader_charge_e": -0.11}, "emptiest_Rh_site_before_it_was_emptied": {"height_A": 1.79, "neighbours_A": {"Rh": [2.6, 2.65, 2.65, 2.71, 2.71, 2.71, 2.73, 2.74, 2.74, 2.77, 2.77]}, "next_atom_beyond_those_A": 3.66, "Voronoi_volume_A3": 15.0}, "nearest_atom_to_that_site_now_A": 2.43, "Pd_to_that_A": 3.87, "over_the_lowest_form_eV": {"r²SCAN": 0.93}}], "lowest_form_over_the_lowest_state_of_Pd_here_eV": {"r²SCAN": 1.2, "PBEsol": 1.27, "RPBE": 1.07}, "main_hops": [{"hop": 1, "between_forms": ["E", "H"], "atoms_that_move_A": [["Pd", 2.3]], "Pd_at_the_top": {"height_A": 1.37, "neighbours_A": {"Rh": [2.5, 2.5, 2.56, 2.6, 2.6]}, "next_atom_beyond_those_A": 2.94, "Voronoi_volume_A3": 18.3, "Bader_charge_e": -0.07}, "top_over_its_two_ends_eV": {"r²SCAN": [1.0, 0.3]}, "top_over_the_lowest_form_eV": {"r²SCAN": 1.1}}, {"hop": 2, "between_forms": ["B", "I"], "atoms_that_move_A": [["Rh", 2.59]], "Rh_at_the_top": {"height_A": 1.2, "neighbours_A": {"Pd": [2.45], "Rh": [2.48, 2.5, 2.62, 2.74, 2.82]}, "next_atom_beyond_those_A": 3.1, "Voronoi_volume_A3": 17.7, "Bader_charge_e": 0.05}, "top_over_its_two_ends_eV": {"r²SCAN": [1.28, 0.35]}, "top_over_the_lowest_form_eV": {"r²SCAN": 1.28}}, {"hop": 3, "between_forms": ["D", "F"], "atoms_that_move_A": [["Rh", 2.54], ["Pd", 2.46]], "Pd_at_the_top": {"height_A": 1.14, "neighbours_A": {"Rh": [2.49, 2.53, 2.57, 2.6, 2.66, 2.79, 2.89, 3.04]}, "next_atom_beyond_those_A": 3.2, "Voronoi_volume_A3": 16.3, "Bader_charge_e": -0.08}, "top_over_its_two_ends_eV": {"r²SCAN": [1.22, 0.92]}, "top_over_the_lowest_form_eV": {"r²SCAN": 1.3}}, {"hop": 4, "between_forms": ["I", "G"], "atoms_that_move_A": [["Rh", 2.61]], "Rh_at_the_top": {"height_A": 1.14, "neighbours_A": {"Rh": [2.42, 2.51, 2.54, 2.6, 2.77, 2.77]}, "next_atom_beyond_those_A": 3.16, "Voronoi_volume_A3": 17.7, "Bader_charge_e": 0.04}, "top_over_its_two_ends_eV": {"r²SCAN": [0.4, 0.92]}, "top_over_the_lowest_form_eV": {"r²SCAN": 1.33}}], "lowest_route_along_[001]": {"hops_in_a_repeat": 8, "repeat_A": {"[001]": 3.8, "[1-20]": 0.0}, "highest_hop": 3, "migration_barrier_eV": {"r²SCAN": 1.3, "PBEsol": 1.38, "RPBE": 1.21}}, "lowest_route_along_[1-20]": {"hops_in_a_repeat": 12, "repeat_A": {"[001]": 1.9, "[1-20]": 4.25}, "highest_hop": 4, "migration_barrier_eV": {"r²SCAN": 1.33, "PBEsol": 1.4, "RPBE": 1.24}}}, {"defect": "Pd as an interstitial, or on a site beside an interstitial Rh atom", "searched": {"PET-MAD": {"starts": 156, "forms": 32, "paths": 401}, "r²SCAN": {"forms": 5, "paths": 5, "further_tops_looked_at": 3}}, "forms": [{"form": "A", "Pd": {"height_A": 0.06, "neighbours_A": {"Rh": [2.71, 2.74, 2.78, 2.8, 2.81, 2.83, 2.86, 2.88, 2.91, 2.91, 2.98, 2.99, 3.02]}, "next_atom_beyond_those_A": 3.73, "Voronoi_volume_A3": 16.6, "from_the_nearest_Rh_site_A": 0.08, "Bader_charge_e": -0.08}, "Rh_atom_farthest_off_a_site": {"height_A": 0.07, "neighbours_A": {"Rh": [2.36, 2.37, 2.49, 2.5, 2.51, 2.51, 2.57, 2.7], "Pd": [2.71]}, "next_atom_beyond_those_A": 3.09, "Voronoi_volume_A3": 12.6, "from_the_nearest_Rh_site_A": 2.07}, "Pd_to_that_A": 2.71, "host_atoms_well_off_their_sites": 1, "over_the_lowest_form_eV": {"r²SCAN": 0.0}}, {"form": "B", "Pd": {"height_A": 0.02, "neighbours_A": {"Rh": [2.61, 2.68, 2.72, 2.78, 2.78, 2.78, 2.79, 2.92, 2.97, 2.97, 2.97, 3.05, 3.06]}, "next_atom_beyond_those_A": 3.82, "Voronoi_volume_A3": 16.1, "from_the_nearest_Rh_site_A": 0.19, "Bader_charge_e": -0.08}, "Rh_atom_farthest_off_a_site": {"height_A": 0.06, "neighbours_A": {"Rh": [2.37, 2.37, 2.49, 2.49, 2.5, 2.5, 2.7, 2.7], "Pd": [2.61]}, "next_atom_beyond_those_A": 3.13, "Voronoi_volume_A3": 12.6, "from_the_nearest_Rh_site_A": 2.08}, "Pd_to_that_A": 2.61, "host_atoms_well_off_their_sites": 1, "over_the_lowest_form_eV": {"r²SCAN": 0.09}}, {"form": "C", "Pd": {"height_A": 1.19, "neighbours_A": {"Rh": [2.49, 2.52, 2.54, 2.61, 2.63, 2.64, 2.7, 2.76, 2.89, 2.96, 2.98]}, "next_atom_beyond_those_A": 3.6, "Voronoi_volume_A3": 14.4, "from_the_nearest_Rh_site_A": 0.16, "Bader_charge_e": -0.11}, "Rh_atom_farthest_off_a_site": {"height_A": 0.04, "neighbours_A": {"Rh": [2.36, 2.38, 2.49, 2.49, 2.5, 2.58, 2.7, 2.71], "Pd": [2.52]}, "next_atom_beyond_those_A": 3.14, "Voronoi_volume_A3": 12.6, "from_the_nearest_Rh_site_A": 2.07}, "Pd_to_that_A": 2.52, "host_atoms_well_off_their_sites": 1, "over_the_lowest_form_eV": {"r²SCAN": 0.41}}, {"form": "D", "Pd": {"height_A": 0.07, "neighbours_A": {"Rh": [2.4, 2.4, 2.51, 2.51, 2.53, 2.53, 2.63, 2.73, 2.73]}, "next_atom_beyond_those_A": 3.08, "Voronoi_volume_A3": 13.0, "from_the_nearest_Rh_site_A": 2.07, "Bader_charge_e": -0.16}, "over_the_lowest_form_eV": {"r²SCAN": 0.49}}], "lowest_form_over_the_lowest_state_of_Pd_here_eV": {"r²SCAN": 1.15, "PBEsol": 1.22, "RPBE": 1.03}, "main_hops": [{"hop": 1, "between_forms": ["one that isn't listed", "C"], "atoms_that_move_A": [["Rh", 1.5]], "Rh_at_the_top": {"height_A": 0.95, "neighbours_A": {"Rh": [2.5, 2.54, 2.63, 2.69, 2.78, 2.82, 3.02, 3.12, 3.14], "Pd": [2.62]}, "next_atom_beyond_those_A": 3.23, "Voronoi_volume_A3": 16.0, "Bader_charge_e": 0.04}, "top_over_the_lowest_form_eV": {"r²SCAN": 1.17}}, {"hop": 2, "between_forms": ["C", "D"], "atoms_that_move_A": [["Rh", 2.33], ["Pd", 2.3]], "Pd_at_the_top": {"height_A": 0.43, "neighbours_A": {"Rh": [2.4, 2.44, 2.53, 2.61, 2.61, 2.66, 2.7, 2.78, 3.01]}, "next_atom_beyond_those_A": 3.24, "Voronoi_volume_A3": 14.5, "Bader_charge_e": -0.11}, "top_over_its_two_ends_eV": {"r²SCAN": [0.82, 0.73]}, "top_over_the_lowest_form_eV": {"r²SCAN": 1.23}}, {"hop": 3, "between_forms": ["one that isn't listed", "one that isn't listed"], "atoms_that_move_A": [["Rh", 2.06], ["Rh", 2.06]], "Rh_at_the_top": {"height_A": 0.73, "neighbours_A": {"Rh": [2.44, 2.45, 2.53, 2.56, 2.69, 2.86, 2.99, 3.03, 3.11], "Pd": [2.56]}, "next_atom_beyond_those_A": 3.48, "Voronoi_volume_A3": 15.1, "Bader_charge_e": 0.02}, "top_over_the_lowest_form_eV": {"r²SCAN": 1.23}}, {"hop": 4, "between_forms": ["A", "D"], "atoms_that_move_A": [["Rh", 2.62], ["Pd", 2.62]], "Pd_at_the_top": {"height_A": 0.04, "neighbours_A": {"Rh": [2.37, 2.37, 2.37, 2.6, 2.61, 2.67, 2.77, 2.78]}, "next_atom_beyond_those_A": 3.35, "Voronoi_volume_A3": 14.5, "Bader_charge_e": -0.1}, "top_over_its_two_ends_eV": {"r²SCAN": [1.57, 1.07]}, "top_over_the_lowest_form_eV": {"r²SCAN": 1.57}}, {"hop": 5, "between_forms": ["A", "D"], "atoms_that_move_A": [["Rh", 2.51], ["Pd", 2.38]], "Pd_at_the_top": {"height_A": 0.06, "neighbours_A": {"Rh": [2.4, 2.45, 2.45, 2.53, 2.54, 2.77, 2.79, 2.79, 2.81]}, "next_atom_beyond_those_A": 3.35, "Voronoi_volume_A3": 14.5, "Bader_charge_e": -0.09}, "top_over_its_two_ends_eV": {"r²SCAN": [1.61, 1.11]}, "top_over_the_lowest_form_eV": {"r²SCAN": 1.61}}], "lowest_route_along_[001]": {"hops_in_a_repeat": 5, "repeat_A": {"[001]": 3.8, "[1-20]": 0.0}, "highest_hop": 3, "migration_barrier_eV": {"r²SCAN": 1.23, "PBEsol": 1.34, "RPBE": 1.17}}, "lowest_route_along_[1-20]": {"hops_in_a_repeat": 2, "repeat_A": {"[001]": 1.9, "[1-20]": 4.25}, "highest_hop": 5, "migration_barrier_eV": {"r²SCAN": 1.61, "PBEsol": 1.7, "RPBE": 1.49}}}], "result": {"in the perfect crystal": {"carried_in_r²SCAN_by": "Pd in place of Rh, with one Rh vacancy", "activation_energy_eV": {"r²SCAN": 3.57, "PBEsol": 3.94, "RPBE": 3.31}}, "along [001]": {"carried_in_r²SCAN_by": "Pd as an interstitial, or on a site beside an interstitial Rh atom", "activation_energy_eV": {"r²SCAN": 2.38, "PBEsol": 2.56, "RPBE": 2.2}}, "along [1-20]": {"carried_in_r²SCAN_by": "Pd in place of Rh, with one Rh vacancy", "activation_energy_eV": {"r²SCAN": 2.53, "PBEsol": 2.68, "RPBE": 2.31}}, "segregation_energy_eV_negative_if_bound": {"r²SCAN": -0.42, "PBEsol": -0.4, "RPBE": -0.4}, "easiest_top_over_the_lowest_state_in_the_perfect_crystal_eV": {"r²SCAN": 1.97, "PBEsol": 2.16, "RPBE": 1.8}, "easiest_direction_less_the_perfect_crystal_eV": {"r²SCAN": -1.18, "PBEsol": -1.38, "RPBE": -1.11}, "agreement": "The methods agree on the sign. In r²SCAN, PBEsol and RPBE the activation energy is lower along the boundary. They span 0.27 eV, or 20% of the largest.", "with_the_segregation_energy_counted": {"about": "That difference plus the segregation energy is the change in the activation energy of the flux of Pd, while it's dilute and in equilibrium with the perfect crystal. A strongly bound one soon fills its sites, and then gains less.", "easiest_direction_less_the_perfect_crystal_eV": {"r²SCAN": -1.6, "PBEsol": -1.78, "RPBE": -1.51}, "agreement": "The methods agree on the sign. In r²SCAN, PBEsol and RPBE that flux has a lower activation energy along the boundary. They span 0.27 eV, or 15% of the largest."}, "second_code": "On the same structures and the relaxations' k-points, r²SCAN gives the easiest route a migration barrier of 1.24 eV in our DFT code and 1.24 eV in VASP, 0% apart.", "log10_rates": {"about": "The common logarithm of (kT/h) exp(−E/kT), per second, with that activation energy as E. The prefactor is assumed, and entropies and correlation are left out, so it may be off by a few powers of ten.", "at_100_C": {"easiest direction": {"r²SCAN": -19.3, "PBEsol": -21.7, "RPBE": -16.8, "spread": 4.9}, "perfect crystal": {"r²SCAN": -35.3, "PBEsol": -40.3, "RPBE": -31.8, "spread": 8.5}}, "at_400_C": {"easiest direction": {"r²SCAN": -4.7, "PBEsol": -6.0, "RPBE": -3.3, "spread": 2.7}, "perfect crystal": {"r²SCAN": -13.6, "PBEsol": -16.4, "RPBE": -11.6, "spread": 4.8}}}}, "structures": {"of": "Pd as an interstitial, or on a site beside an interstitial Rh atom, at the boundary, relaxed in r²SCAN", "cell_A": [[9.5016, -4.2492, 0.0], [0.0, 8.4984, 0.0], [0.0, 0.0, 26.248]], "boundary_at_z_A": 13.12, "symbols": "Rh Rh Rh Rh Rh Rh Rh Rh Rh Rh Rh Rh Rh Rh Rh Rh Rh Rh Rh Rh Rh Rh Rh Rh Rh Rh Rh Rh Rh Rh Rh Rh Rh Rh Rh Rh Rh Rh Rh Rh Rh Rh Rh Rh Rh Rh Rh Rh Rh Rh Rh Rh Rh Rh Rh Rh Rh Rh Rh Rh Rh Rh Rh Rh Rh Rh Rh Rh Rh Rh Rh Rh Rh Rh Rh Rh Rh Rh Rh Rh Rh Rh Rh Rh Rh Rh Rh Rh Rh Rh Rh Rh Rh Rh Rh Rh Rh Rh Rh Rh Rh Rh Rh Rh Rh Rh Rh Rh Rh Rh Rh Rh Rh Rh Rh Rh Rh Rh Rh Rh Rh Rh Rh Rh Rh Rh Rh Rh Rh Rh Rh Rh Rh Rh Rh Rh Rh Rh Rh Rh Rh Rh Rh Rh Rh Rh Rh Rh Rh Rh Pd", "lowest_form_A": [[0.95, 2.61, 1.15], [2.85, 0.88, 1.79], [2.85, 0.83, 24.38], [0.95, 2.54, 25.02], [0.95, 0.02, 26.21], [4.75, 2.61, 1.15], [6.65, 0.88, 1.79], [6.65, 0.83, 24.38], [4.75, 2.54, 25.02], [4.75, 0.02, 26.21], [2.85, 6.86, 1.15], [4.75, 5.13, 1.79], [4.75, 5.08, 24.38], [2.85, 6.79, 25.02], [2.85, 4.27, 26.21], [8.55, 2.61, 1.15], [10.45, 0.88, 1.79], [10.45, 0.83, 24.38], [8.55, 2.54, 25.02], [8.55, 0.02, 26.21], [6.65, 6.86, 1.15], [8.55, 5.13, 1.79], [8.55, 5.08, 24.38], [6.65, 6.79, 25.02], [6.65, 4.27, 26.21], [-0.95, 3.44, 2.68], [0.95, 1.71, 3.56], [2.85, 0.03, 4.36], [-0.95, 2.58, 5.22], [0.94, 0.88, 6.09], [0.95, 3.44, 6.89], [2.84, 1.74, 7.76], [0.93, 0.04, 8.6], [0.94, 2.6, 9.42], [2.82, 0.86, 10.27], [-0.94, 3.41, 11.23], [0.97, 1.71, 11.89], [0.98, 4.22, 13.1], [0.98, 1.62, 14.28], [-0.93, 3.32, 14.96], [2.82, 0.78, 15.88], [0.95, 2.51, 16.74], [-0.95, 4.2, 17.53], [2.85, 1.65, 18.41], [0.95, 3.36, 19.28], [0.95, 0.8, 20.08], [-0.95, 2.5, 20.95], [0.95, 4.21, 21.81], [0.95, 1.64, 22.6], [-0.95, 3.38, 23.49], [2.85, 3.43, 2.68], [4.75, 1.71, 3.57], [6.65, 0.03, 4.36], [2.85, 2.57, 5.23], [4.75, 0.88, 6.1], [4.76, 3.44, 6.87], [6.65, 1.74, 7.77], [4.76, 0.04, 8.64], [4.74, 2.6, 9.4], [6.65, 0.87, 10.36], [2.82, 3.43, 11.19], [4.57, 1.69, 11.87], [4.69, 4.25, 13.06], [4.65, 1.56, 14.32], [2.85, 3.34, 14.96], [6.65, 0.77, 15.84], [4.74, 2.51, 16.77], [2.86, 4.2, 17.56], [6.65, 1.65, 18.4], [4.76, 3.36, 19.29], [4.75, 0.8, 20.07], [2.85, 2.5, 20.94], [4.75, 4.2, 21.82], [4.75, 1.64, 22.6], [2.85, 3.37, 23.49], [0.95, 7.68, 2.68], [2.85, 5.96, 3.56], [4.75, 4.28, 4.35], [0.95, 6.82, 5.23], [2.85, 5.13, 6.09], [2.85, 7.69, 6.89], [4.75, 6.0, 7.75], [2.86, 4.28, 8.59], [2.85, 6.85, 9.43], [4.73, 5.14, 10.29], [0.98, 7.67, 11.17], [2.85, 5.96, 11.89], [2.83, 8.46, 13.1], [2.85, 5.85, 14.28], [0.97, 7.58, 14.98], [4.74, 5.05, 15.87], [2.85, 6.76, 16.74], [0.94, 8.45, 17.56], [4.75, 5.92, 18.42], [2.85, 7.61, 19.28], [2.86, 5.05, 20.08], [0.95, 6.75, 20.94], [2.85, 8.46, 21.81], [2.85, 5.89, 22.6], [0.95, 7.62, 23.49], [6.65, 3.43, 2.68], [8.55, 1.71, 3.57], [10.45, 0.03, 4.36], [6.65, 2.57, 5.23], [8.55, 0.88, 6.1], [8.54, 3.44, 6.87], [10.46, 1.74, 7.76], [8.54, 0.04, 8.64], [8.56, 2.61, 9.41], [10.49, 0.86, 10.27], [6.64, 3.52, 10.97], [8.72, 1.66, 11.87], [6.66, 2.4, 13.05], [8.66, 1.56, 14.31], [6.65, 3.4, 15.2], [10.49, 0.78, 15.88], [8.57, 2.52, 16.76], [6.65, 4.23, 17.62], [10.46, 1.65, 18.41], [8.55, 3.36, 19.29], [8.55, 0.8, 20.06], [6.65, 2.5, 20.94], [8.55, 4.2, 21.82], [8.55, 1.64, 22.6], [6.65, 3.37, 23.49], [4.75, 7.69, 2.68], [6.65, 5.96, 3.55], [8.55, 4.28, 4.35], [4.75, 6.83, 5.22], [6.65, 5.15, 6.05], [6.65, 7.69, 6.89], [8.54, 6.0, 7.75], [6.65, 4.32, 8.55], [6.65, 6.86, 9.44], [8.56, 5.15, 10.29], [4.74, 7.67, 11.23], [6.63, 5.96, 11.89], [6.65, 8.32, 13.14], [6.63, 5.86, 14.28], [4.74, 7.57, 14.96], [8.56, 5.06, 15.87], [6.65, 6.77, 16.73], [4.76, 8.45, 17.54], [8.55, 5.92, 18.42], [6.65, 7.61, 19.28], [6.65, 5.06, 20.11], [4.75, 6.75, 20.95], [6.65, 8.46, 21.81], [6.65, 5.9, 22.62], [4.75, 7.62, 23.49], [-0.89, 0.03, 13.07]], "top_of_the_easiest_route_A": [[0.95, 2.61, 1.15], [2.85, 0.88, 1.79], [2.85, 0.83, 24.38], [0.95, 2.54, 25.02], [0.95, 0.02, 26.21], [4.75, 2.61, 1.15], [6.65, 0.88, 1.79], [6.65, 0.83, 24.38], [4.75, 2.54, 25.02], [4.75, 0.02, 26.21], [2.85, 6.86, 1.15], [4.75, 5.13, 1.79], [4.75, 5.08, 24.38], [2.85, 6.79, 25.02], [2.85, 4.27, 26.21], [8.55, 2.61, 1.15], [10.45, 0.88, 1.79], [10.45, 0.83, 24.38], [8.55, 2.54, 25.02], [8.55, 0.02, 26.21], [6.65, 6.86, 1.15], [8.55, 5.13, 1.79], [8.55, 5.08, 24.38], [6.65, 6.79, 25.02], [6.65, 4.27, 26.21], [-0.95, 3.44, 2.68], [0.94, 1.72, 3.56], [2.84, 0.04, 4.37], [-0.96, 2.59, 5.23], [0.94, 0.9, 6.09], [0.95, 3.47, 6.88], [2.84, 1.78, 7.76], [0.95, 0.08, 8.62], [0.95, 2.64, 9.42], [2.83, 0.92, 10.31], [-0.99, 3.45, 11.16], [0.91, 1.78, 11.88], [0.64, 4.05, 13.12], [0.81, 1.45, 14.32], [-0.96, 3.28, 15.01], [2.87, 0.77, 15.79], [-0.94, 4.14, 17.61], [2.86, 1.64, 18.37], [0.98, 3.33, 19.27], [0.97, 0.77, 20.06], [-0.94, 2.48, 20.95], [0.96, 4.19, 21.81], [0.96, 1.63, 22.6], [-0.95, 3.37, 23.49], [2.85, 3.44, 2.68], [4.75, 1.72, 3.56], [6.65, 0.04, 4.36], [2.84, 2.6, 5.22], [4.74, 0.91, 6.08], [4.73, 3.47, 6.89], [6.63, 1.78, 7.76], [4.73, 0.08, 8.6], [4.72, 2.66, 9.42], [6.65, 0.92, 10.29], [2.81, 3.58, 11.16], [4.73, 1.76, 11.86], [5.11, 3.97, 13.14], [4.94, 1.51, 14.3], [2.85, 2.63, 13.51], [6.7, 0.74, 15.94], [4.75, 2.48, 16.72], [2.86, 4.18, 17.48], [6.65, 1.62, 18.44], [4.75, 3.33, 19.27], [4.75, 0.78, 20.08], [2.86, 2.48, 20.94], [4.76, 4.19, 21.81], [4.76, 1.63, 22.61], [2.85, 3.36, 23.49], [0.95, 7.69, 2.68], [2.84, 5.97, 3.56], [4.74, 4.29, 4.36], [0.94, 6.84, 5.23], [2.84, 5.16, 6.08], [2.84, 7.71, 6.91], [4.73, 6.02, 7.78], [2.85, 4.35, 8.63], [2.83, 6.88, 9.52], [4.72, 5.18, 10.37], [0.86, 7.79, 11.14], [4.36, 6.36, 13.0], [2.8, 8.54, 13.05], [2.02, 6.04, 12.4], [0.99, 7.44, 14.84], [4.89, 5.01, 15.96], [2.87, 6.71, 16.68], [1.0, 8.4, 17.5], [4.75, 5.88, 18.43], [2.86, 7.58, 19.27], [2.86, 5.03, 20.07], [0.96, 6.73, 20.95], [2.86, 8.44, 21.8], [2.86, 5.87, 22.6], [0.95, 7.62, 23.49], [6.65, 3.44, 2.68], [8.55, 1.72, 3.56], [10.44, 0.04, 4.36], [6.64, 2.6, 5.22], [8.54, 0.91, 6.09], [8.53, 3.48, 6.9], [10.45, 1.78, 7.76], [8.54, 0.08, 8.59], [8.53, 2.64, 9.42], [10.42, 0.91, 10.26], [6.68, 3.44, 11.15], [8.53, 1.74, 11.89], [8.5, 4.21, 13.08], [8.52, 1.57, 14.3], [6.71, 3.29, 15.04], [10.32, 0.76, 15.96], [8.57, 2.47, 16.77], [6.67, 4.14, 17.6], [10.47, 1.64, 18.43], [8.57, 3.33, 19.29], [8.56, 0.78, 20.08], [6.66, 2.49, 20.95], [8.56, 4.19, 21.81], [8.56, 1.63, 22.6], [6.66, 3.37, 23.49], [4.75, 7.69, 2.68], [6.65, 5.97, 3.56], [8.54, 4.29, 4.37], [4.74, 6.84, 5.23], [6.64, 5.16, 6.1], [6.64, 7.72, 6.88], [8.55, 6.03, 7.76], [6.62, 4.33, 8.62], [6.64, 6.9, 9.4], [8.53, 5.18, 10.28], [4.8, 7.79, 11.08], [6.7, 5.99, 11.86], [6.7, 8.45, 13.08], [6.71, 5.83, 14.31], [4.84, 7.58, 15.08], [8.55, 4.96, 15.92], [6.68, 6.72, 16.79], [4.74, 8.42, 17.56], [8.58, 5.86, 18.42], [6.65, 7.58, 19.3], [6.67, 5.03, 20.08], [4.76, 6.73, 20.95], [6.66, 8.44, 21.81], [6.66, 5.88, 22.6], [4.75, 7.62, 23.49], [0.97, 2.48, 16.71], [2.84, 4.92, 14.55]]}, "run_times": ["search for forms and paths on the learned potential PET-MAD, 22 runs (107 to 151 atoms): 2 to 2,401 s each on 8 vCPUs (AMD EPYC, AMD EPYC 9755, Intel Xeon).", "search for forms and paths on the learned potential PET-MAD, 3 runs (149 to 151 atoms): 44 to 2,119 s each on 16 vCPUs (AMD EPYC, AMD EPYC 9755, Intel Xeon).", "force constants on the learned potential PET-MAD, from which DFT's optimiser starts, 19 runs (149 to 151 atoms): 48 to 237 s each on 8 vCPUs (AMD EPYC, AMD EPYC 9755, Intel Xeon).", "r²SCAN relaxations of forms, paths and saddles in our DFT code, 23 runs (149 to 151 atoms): 15 to 117 s each on one H100.", "r²SCAN single point, with a search for lower electronic states, in our DFT code, 29 runs (107 to 151 atoms): 35 to 74 s each on one H100.", "PBEsol stresses of the perfect crystal, for its lattice, in our DFT code (1 atoms): 6 s on 16 vCPUs (AMD EPYC).", "PBEsol single point, with a search for lower electronic states, in our DFT code, 11 runs (149 to 151 atoms): 26 to 32 s each on one H100.", "RPBE stresses of the perfect crystal, for its lattice, in our DFT code (1 atoms): 5 s on 16 vCPUs (AMD EPYC).", "RPBE single point, with a search for lower electronic states, in our DFT code, 11 runs (149 to 151 atoms): 28 to 38 s each on one H100.", "r²SCAN single point, with a search for lower electronic states, in our DFT code, 2 runs (108 to 150 atoms): 39 to 61 s each on one H200.", "PBEsol single point, with a search for lower electronic states, in our DFT code (150 atoms): 33 s on one H200.", "RPBE single point, with a search for lower electronic states, in our DFT code (150 atoms): 27 s on one H200.", "r²SCAN relaxations of forms, paths and saddles in our DFT code, 6 runs (107 to 108 atoms): 203 to 641 s each on 8 vCPUs (AMD EPYC, AMD EPYC 9755, Intel Xeon 6975P-C).", "PBEsol single point, with a search for lower electronic states, in our DFT code, 4 runs (107 to 108 atoms): 139 to 616 s each on 8 vCPUs (AMD EPYC, AMD EPYC 9755, Intel Xeon 6975P-C).", "RPBE single point, with a search for lower electronic states, in our DFT code, 4 runs (107 to 108 atoms): 259 to 652 s each on 8 vCPUs (AMD EPYC, AMD EPYC 9755)."]}